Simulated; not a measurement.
{"material": "F-43m GaSb(110) on F-43m BAs(110)", "family": "junctions of semiconductors and insulators", "design": {"substrate": "BAs", "film": "GaSb", "fit": 1}, "method": "One abrupt interface between two stoichiometric slabs in vacuum, at 0 K, with the film strained to the substrate. Indices are on the axes of each space group's standard setting. Each crystal was relaxed beforehand in r²SCAN+rVV10 in VASP. The learned potential PET-MAD ranked its faces and endings, and with D3 chose the arrangement, and but for magnetic metals and some other magnets set the film's thinning and inner displacements and each slab's far face, which DFT holds as they are. r²SCAN+rVV10 in our DFT code (PAW, 480 eV, dipole correction) relaxed up to 6 Å on each side of the interface, and the same atoms of each slab alone, for up to three pairs of endings. The values are those of the pair with the highest work of separation less the cost of its two cuts, which is the potential's less what the bare slabs gain in DFT. Band edges are those of the unstrained bulk crystals in HSE06, plus any spin–orbit shift from r²SCAN in VASP, lined up by the atoms' potentials in each slab's middle, and followed to the interface along any field there.", "check_against_measurements": {"summary": "The valence offsets were compared with published measurements on 103 pairs, whatever face was measured, and the conduction offsets on 40, many of them derived from measured gaps. They were 0.91 and 0.93 eV off (root mean square). Half of the valence offsets were within 0.38 eV, but 19 missed by over 1 eV, and the worst by 3.9 eV. Sorted afterwards, those with a face that is said to be made neutral by a partly filled plane, or with a warning of a field, did no better than predicting no change, and those with a gap of over 6 eV were about 1.2 eV off. The work and the dipole are unchecked. About a fifth of the library was added after this comparison: most of its magnets, ordered alloys and semimetals, every crystal of over 24 atoms, and those with Pr, Nd or a noble gas.", "properties": {"valence offset": {"bar": "missed, with a mean error in a change of 0.92 eV, against a bar of 0.35 and 1.76 for predicting no change", "least_change_taken_as_resolved": "0.95 eV"}, "conduction offset": {"bar": "missed, with a mean error in a change of 0.70 eV, against a bar of 0.35 and 1.42 for predicting no change", "least_change_taken_as_resolved": "0.95 eV"}}}, "known_limit": "Our DFT code often warns that a k-mesh, which is shifted off Γ, lacks the crystal's symmetry. For 107 bulk crystals with that warning, the HSE06 gaps were within 0.1 eV of VASP's. Its effect on the slabs is untested.", "warnings": ["Nothing tests how far the two crystals would react in time, or whether this interface could be grown. Other faces, endings or oxygen contents can give very different values."], "substrate": {"formula": "BAs", "space_group": "F-43m", "lattice_lengths_A": [4.78, 4.78, 4.78], "face": "(110)", "cells_in_the_ending": 1, "outer_planes_before_relaxing": "BAs, BAs at 1.7 Å", "on_the_relaxed_bare_face": "each element's outermost atom lies at a depth of 0.0 Å for As and 0.5 Å for B", "hse06_gap_eV": 1.75, "r2scan_rvv10_gap_without_spin_orbit_coupling_eV": 1.34, "spin_orbit_coupling_included": true, "bare_ionisation_energy_eV": 5.45, "bare_electron_affinity_eV": 3.69}, "film": {"formula": "GaSb", "space_group": "F-43m", "lattice_lengths_A": [6.11, 6.11, 6.11], "face": "(110)", "cells_in_the_ending": 1, "outer_planes_before_relaxing": "GaSb, GaSb at 2.2 Å", "on_the_relaxed_bare_face": "each element's outermost atom lies at a depth of 0.0 Å for Sb and 0.8 Å for Ga", "note": "The lattice lengths are the unstrained crystal's, and the bare levels the strained film's.", "hse06_gap_eV": 0.61, "r2scan_rvv10_gap_without_spin_orbit_coupling_eV": 0.49, "spin_orbit_coupling_included": true, "bare_ionisation_energy_eV": 4.45, "bare_electron_affinity_eV": 3.83}, "fit": "2 cells of GaSb(110) on 3 of BAs(110), with [001] along [1-1-2], in 48.5 Å² and 128 atoms; the film is strained by −4.2% and −4.2% in the plane and +2.9% along its normal", "values": {"valence_offset_eV": 0.14, "conduction_offset_eV": -1.0, "work_of_separation_J_per_m2": 1.28, "shortest_distance_across_A": 2.14, "interface_dipole_eV": -0.86, "alignment": "between types I and II, as the two valence edges are nearly level"}, "standard_errors": {}, "definitions": {"valence_offset_eV": "The film's valence edge less the substrate's.", "conduction_offset_eV": "The film's conduction edge less the substrate's.", "work_of_separation_J_per_m2": "The energy to part the interface into two relaxed slabs, with the film still strained.", "shortest_distance_across_A": "The shortest distance between an atom of the substrate and one of the film.", "interface_dipole_eV": "How far joining raises the film's levels against the substrate's, from where a common vacuum level puts them."}, "search": ["the learned potential PET-MAD, with D3's dispersion, relaxed 32 placings, and has a work of separation of 1.26 J/m² for this one", "BAs ends, before relaxing and in one cell of its face, in BAs, BAs at 1.7 Å", "GaSb ends, before relaxing and in one cell of its face, in GaSb, GaSb at 2.2 Å"], "other_endings": [], "bonding": "shortest distance across 2.14 Å (Ga–B, the film's atom first); contacts within 1.17 times their covalent radii and 0.7 Å of both atoms' shortest: Ga–B 2.1 per nm² at 2.14 Å, Sb–B 4.1 per nm² at 2.25–2.44 Å, Ga–As 4.1 per nm² at 2.40–2.72 Å, Sb–As 2.1 per nm² at 2.73 Å", "structure": {"cell_A": [[3.38, 4.78, 0.0], [-6.761, 4.78, 0.0], [0.0, 0.0, 60.48]], "symbols": "B As B As B As B As B As B As B As B As B As B As B As B As B As B As B As B As B As B As B As B As B As B As B As B As B As B As B As B As B As B As B As B As B As B As B As B As B As B As B As B As B As B As Ga Sb Ga Sb Ga Sb Ga Sb Ga Sb Ga Sb Ga Sb Ga Sb Ga Sb Ga Sb Ga Sb Ga Sb Ga Sb Ga Sb Ga Sb Ga Sb Ga Sb Ga Sb Ga Sb Ga Sb Ga Sb Ga Sb", "substrate_atoms": 84, "positions_from_the_learned_potential_A": [[-1.69, 6.9, 7.49], [-3.38, 5.9, 6.96], [-3.38, 9.56, 8.79], [-5.07, 3.61, 8.8], [-1.69, 7.16, 10.51], [-3.38, 5.97, 10.49], [-3.38, 4.78, 12.18], [-1.69, 8.37, 12.18], [-1.69, 7.17, 13.87], [-3.38, 5.98, 13.87], [-3.38, 4.78, 15.56], [-5.07, 3.59, 15.56], [-1.69, 7.17, 17.25], [-3.38, 5.98, 17.25], [-3.38, 9.56, 18.94], [-5.07, 3.59, 18.94], [-1.69, 7.17, 20.63], [-3.38, 5.98, 20.63], [-3.38, 4.78, 22.32], [-5.07, 3.59, 22.32], [-1.69, 7.17, 24.01], [-3.38, 5.98, 24.01], [-3.39, 4.77, 25.71], [-1.7, 8.36, 25.69], [-1.73, 7.17, 27.37], [-3.39, 5.94, 27.44], [-3.42, 4.59, 29.08], [-1.72, 8.24, 29.15], [-5.07, 6.9, 7.49], [-0.0, 1.12, 6.96], [-0.0, 4.78, 8.79], [1.69, 3.61, 8.8], [-5.07, 7.16, 10.51], [0.0, 1.19, 10.49], [0.0, 0.0, 12.18], [1.69, 3.59, 12.18], [1.69, 2.39, 13.87], [0.0, 1.2, 13.87], [0.0, 0.0, 15.56], [1.69, 3.59, 15.56], [-5.07, 7.17, 17.25], [0.0, 1.2, 17.25], [-0.0, 4.78, 18.94], [1.69, 3.59, 18.94], [1.69, 2.39, 20.63], [0.0, 1.2, 20.63], [0.0, 0.0, 22.32], [1.69, 3.59, 22.32], [-5.07, 7.17, 24.01], [-0.0, 1.2, 24.01], [-6.74, 4.78, 25.69], [1.7, 3.59, 25.7], [1.7, 2.42, 27.41], [0.05, 1.21, 27.36], [-0.01, 0.06, 29.06], [1.67, 3.74, 29.04], [-1.69, 2.12, 7.49], [-0.0, 5.9, 6.96], [-3.38, 4.78, 8.79], [-1.69, 3.61, 8.8], [-1.69, 2.38, 10.51], [0.0, 5.97, 10.49], [0.0, 4.78, 12.18], [-1.69, 3.59, 12.18], [-1.69, 2.39, 13.87], [0.0, 5.98, 13.87], [0.0, 4.78, 15.56], [-1.69, 3.59, 15.56], [-1.69, 2.39, 17.25], [0.0, 5.98, 17.25], [-3.38, 4.78, 18.94], [-1.69, 3.59, 18.94], [-1.69, 2.39, 20.63], [0.0, 5.98, 20.63], [0.0, 4.78, 22.32], [-1.69, 3.59, 22.32], [-1.69, 2.39, 24.01], [-0.0, 5.98, 24.01], [-0.0, 4.78, 25.69], [-1.69, 3.59, 25.68], [-1.67, 2.34, 27.32], [-0.02, 6.01, 27.34], [-0.07, 4.87, 29.03], [-1.63, 3.53, 28.96], [-1.45, 4.85, 52.69], [-0.51, 2.59, 53.52], [-1.15, 1.68, 51.09], [-0.36, 6.38, 50.92], [-4.56, 7.62, 48.71], [-0.38, 2.77, 48.78], [-1.17, 1.67, 46.52], [-3.74, 8.78, 46.52], [-4.55, 7.64, 44.3], [-0.36, 2.8, 44.3], [-1.17, 1.67, 42.08], [-3.74, 8.78, 42.08], [-4.55, 7.64, 39.85], [-0.36, 2.8, 39.85], [-1.17, 1.67, 37.63], [-3.74, 8.78, 37.63], [-4.49, 7.62, 35.42], [-0.31, 2.85, 35.42], [-1.24, 1.57, 33.36], [-3.76, 8.71, 33.16], [1.78, 2.67, 31.17], [-0.62, 1.72, 30.74], [-4.83, 7.24, 52.69], [-3.89, 4.98, 53.52], [-4.53, 4.07, 51.09], [-3.74, 8.77, 50.92], [-1.18, 5.23, 48.71], [-3.76, 5.16, 48.78], [-4.55, 4.06, 46.52], [-0.36, 6.39, 46.52], [-1.17, 5.25, 44.3], [-3.74, 5.19, 44.3], [-4.55, 4.06, 42.08], [-0.36, 6.39, 42.08], [-1.17, 5.25, 39.85], [-3.74, 5.19, 39.85], [-4.55, 4.06, 37.63], [-0.36, 6.39, 37.63], [-1.24, 5.26, 35.42], [-3.81, 5.15, 35.39], [-4.49, 4.04, 33.09], [-0.37, 6.36, 33.17], [-0.86, 6.14, 30.57], [-3.37, 5.46, 31.16]], "relaxed_positions_A": [[-1.69, 6.9, 7.49], [-3.38, 5.9, 6.96], [-3.38, 9.56, 8.79], [-5.07, 3.61, 8.8], [-1.69, 7.16, 10.51], [-3.38, 5.97, 10.49], [-3.38, 4.78, 12.18], [-1.69, 8.37, 12.18], [-1.69, 7.17, 13.87], [-3.38, 5.98, 13.87], [-3.38, 4.78, 15.56], [-5.07, 3.59, 15.56], [-1.69, 7.17, 17.25], [-3.38, 5.98, 17.25], [-3.38, 9.56, 18.94], [-5.07, 3.59, 18.94], [-1.69, 7.17, 20.63], [-3.38, 5.98, 20.63], [-3.38, 4.78, 22.32], [-5.07, 3.59, 22.32], [-1.69, 7.17, 24.01], [-3.38, 5.98, 24.01], [-3.39, 4.77, 25.72], [-1.7, 8.36, 25.7], [-1.74, 7.17, 27.38], [-3.39, 5.94, 27.44], [-3.41, 4.6, 29.09], [-1.71, 8.25, 29.16], [-5.07, 6.9, 7.49], [-0.0, 1.12, 6.96], [-0.0, 4.78, 8.79], [1.69, 3.61, 8.8], [-5.07, 7.16, 10.51], [0.0, 1.19, 10.49], [0.0, 0.0, 12.18], [1.69, 3.59, 12.18], [1.69, 2.39, 13.87], [0.0, 1.2, 13.87], [0.0, 0.0, 15.56], [1.69, 3.59, 15.56], [-5.07, 7.17, 17.25], [0.0, 1.2, 17.25], [0.0, 4.78, 18.94], [1.69, 3.59, 18.94], [1.69, 2.39, 20.63], [0.0, 1.2, 20.63], [0.0, 0.0, 22.32], [1.69, 3.59, 22.32], [-5.07, 7.17, 24.01], [0.0, 1.2, 24.01], [-6.75, 4.78, 25.69], [1.7, 3.59, 25.71], [1.7, 2.42, 27.42], [0.04, 1.21, 27.37], [-0.01, 0.07, 29.09], [1.68, 3.75, 29.07], [-1.69, 2.12, 7.49], [-0.0, 5.9, 6.96], [-3.38, 4.78, 8.79], [-1.69, 3.61, 8.8], [-1.69, 2.38, 10.51], [0.0, 5.97, 10.49], [0.0, 4.78, 12.18], [-1.69, 3.59, 12.18], [-1.69, 2.39, 13.87], [0.0, 5.98, 13.87], [0.0, 4.78, 15.56], [-1.69, 3.59, 15.56], [-1.69, 2.39, 17.25], [0.0, 5.98, 17.25], [-3.38, 4.78, 18.94], [-1.69, 3.59, 18.94], [-1.69, 2.39, 20.63], [0.0, 5.98, 20.63], [0.0, 4.78, 22.32], [-1.69, 3.59, 22.32], [-1.69, 2.39, 24.01], [0.0, 5.98, 24.01], [-0.0, 4.78, 25.69], [-1.69, 3.59, 25.68], [-1.67, 2.35, 27.32], [-0.03, 6.0, 27.35], [-0.06, 4.87, 29.04], [-1.63, 3.53, 28.98], [-1.44, 4.85, 52.71], [-0.51, 2.6, 53.54], [-1.15, 1.69, 51.11], [-0.36, 6.39, 50.94], [-4.55, 7.63, 48.73], [-0.37, 2.78, 48.8], [-1.16, 1.68, 46.54], [-3.74, 8.79, 46.54], [-4.54, 7.65, 44.32], [-0.36, 2.81, 44.32], [-1.16, 1.68, 42.1], [-3.74, 8.79, 42.1], [-4.54, 7.65, 39.87], [-0.36, 2.81, 39.87], [-1.16, 1.68, 37.65], [-3.74, 8.79, 37.65], [-4.47, 7.63, 35.44], [-0.29, 2.87, 35.46], [-1.22, 1.58, 33.41], [-3.75, 8.72, 33.18], [1.74, 2.67, 31.21], [-0.65, 1.71, 30.77], [-4.82, 7.24, 52.71], [-3.89, 4.99, 53.54], [-4.53, 4.08, 51.11], [-3.74, 8.78, 50.94], [-1.17, 5.24, 48.73], [-3.75, 5.17, 48.8], [-4.54, 4.07, 46.54], [-0.36, 6.4, 46.54], [-1.16, 5.26, 44.32], [-3.74, 5.2, 44.32], [-4.54, 4.07, 42.1], [-0.36, 6.4, 42.1], [-1.16, 5.26, 39.87], [-3.74, 5.2, 39.87], [-4.54, 4.07, 37.65], [-0.36, 6.4, 37.65], [-1.25, 5.27, 35.43], [-3.82, 5.14, 35.39], [-4.48, 4.04, 33.07], [-0.36, 6.36, 33.19], [-0.83, 6.12, 30.6], [-3.36, 5.5, 31.15]], "largest_force_eV_per_A": 0.027}, "run_times": ["structure search with the learned potential PET-MAD and D3 (128 atoms): 450 s on 16 vCPUs (AMD EPYC).", "r²SCAN+rVV10 potentials and edges of a bulk crystal in our DFT code, 2 runs (2 atoms): 4 s each on 16 vCPUs (AMD EPYC).", "HSE06 band edges of a bulk crystal in our DFT code, 2 runs (2 atoms): 8 s each on 16 vCPUs (AMD EPYC, Intel Xeon).", "r²SCAN+rVV10 relaxation of a slab in our DFT code, 3 runs (44 to 128 atoms): 41 to 259 s each on 16 vCPUs (AMD EPYC, Intel Xeon).", "r²SCAN+rVV10 single point of a slab in our DFT code, 3 runs (44 to 128 atoms): 40 to 169 s each on 16 vCPUs (AMD EPYC)."]}